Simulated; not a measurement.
{"property": "local vibrational modes of a defect", "host": "silicon", "formula": "Si", "defect": "Al on a site of Si paired with B on a site of Si", "symbol": "Al_Si–B_Si", "charge": "-1", "space_group_of_the_host": "Fd-3m", "series": ["Local modes of B on a site of Si paired with another defect, in silicon", "Local modes of Al_Si–B_Si in silicon, by charge", "Local modes of Al_Si–B_Si(-1) across hosts"], "method": "Every value is calculated by DFT, and not measured, in the plane-wave PAW program VASP 6.6.1, and is in the meta-GGA r²SCAN unless it's under another method's name. The cell has 216 sites, on the lattice of r²SCAN in our DFT code, with one mean-value k-point, a cutoff of 500 eV and the PAW files Al, B_GW and Si. Its charge has a uniform background, and its forces no correction for that. Each run began with a rough one in PBEsol, from neutral atoms, whose mismatch in charge can set off a BRMIX warning there. The form and spin that it starts from were the lowest at this charge in HSE06, in a search of many sites, shapes and spins in our DFT code, on an earlier build, in which this charge is stable for some Fermi levels. That leaves out states whose carrier spreads into the host's bands. Such a search misses a lower form in about 4% of cases. r²SCAN relaxed that start, and moved each light atom (B#2 and Al#1) by ±0.02 Å along three axes. The other force constants began as the perfect supercell's in r²SCAN, with guessed springs for new bonds. Those that a local mode needs were then calculated, by further moves along it, until at least 95% of it lay along calculated moves. That analysis is by our own code. To compare methods, r²SCAN, the screened hybrid HSE06 and the GGAs PBEsol and RPBE were each set to relax the defect in a cell of 64 sites with one k-point, and to move it there along the highest of those modes, up to three (only the highest of a degenerate set), allowing for a small change in their shape. All keep that one lattice. Each method's own would change its values. There is no dispersion term, spin–orbit coupling, temperature or zero-point expansion of the lattice.", "lab_check": "For modes of heavier atoms, r²SCAN passed a check against 45 measured lines in semiconductors, with none in an oxide. It found no mode for one. Its harmonic values of the rest were 2.0% off on average and 9% at worst, and its changes between defects in one host were 8% off, with the right sign in 269 of the 270 that were over 3%. HSE06 was about 2% off, and PBEsol and RPBE 3 to 4% too low. Over both H and heavier atoms, 45 isotope shifts were 4.6% off. Most of the measured lines were read in abstracts, reviews and tables, and no mode in a gap of the host's bands was among them.", "known_error": "In four defects in silicon, a 2×2×2 k-mesh changed the local modes in this cell by at most 1.3%. But it changed the two of H beside Pt by 6% and 25%, and H beside Ag didn't converge on it, so a defect with a deep level and a soft bond can be much further off. Harder PAW files at 950 eV changed 115 defects' modes by 0.5% on average and 7% at most. Moving every atom changed three defects' by at most 0.2%. A mode near a band's edge can count as local in one cell and not in another, and one can be missed if it's weakly localised, above all in a gap, or if it lies mostly on a displaced neighbour. Under 1,000 cm⁻¹ HSE06's values, which come from its forces, are now and then rough. ", "definitions": "A local mode here lies outside the perfect crystal's phonon bands (over 1% above their top, or in a gap and 2.5% clear of them), and has at least 30% of its kinetic energy on the light atoms and their neighbours. The defect's other atoms may have modes of their own, which are given apart, and only where they were calculated and lie over 2% above the bands. The point group is that of the atoms within about 3 Å of the defect, to 0.05 Å. Modes that it makes degenerate are given as one, at their mean, since the cell's shape and its k-points can split them, and can lower the point group too. Wavenumbers are harmonic unless they're called anharmonic, and are for each element's commonest isotope. Whether a mode shows in infrared absorption or Raman scattering isn't calculated. A light atom's force constants and own wavenumbers are with every other atom held, along its three principal axes, and aren't lines of a spectrum. Its quartiles are those of the wavenumbers among which its kinetic energy along that axis is shared once all atoms move. Inside the host's bands these are rough, since they rest mostly on the perfect crystal's force constants, and are no sharp lines. A small v is a vacancy.", "notes": ["In r²SCAN an empty level lies only 0.21 eV above a filled one of the same spin, which can soften its modes too much."], "structure_in_r²SCAN": {"shape": "One Al lies 0.32 Å from a 4-fold site of Si, with 1 B at 2.24 Å and 3 Si at 2.45 to 2.46 Å. One B lies on a 4-fold site of Si, with 3 Si at 2.04 to 2.05 Å and 1 Al at 2.24 Å. Those two atoms are 2.24 Å apart.", "point_group": "C3v", "atoms_Å": {"Al#1": "0.000 0.000 0.000", "B#2": "1.293 -1.287 -1.295", "Si#3": "2.397 0.031 -2.396", "Si#4": "2.393 -2.385 0.035", "Si#5": "-0.037 -2.388 -2.394", "Si#6": "-1.517 -1.194 1.516", "Si#7": "1.208 1.514 1.517", "Si#8": "-1.516 1.514 -1.208"}, "largest_force_left_eV/Å": 0.007}, "electrons_in_r²SCAN": {"net_spin_μB": 1, "moments_in_the_atoms'_spheres_μB": {"B#2": 0.1}, "least_gap_within_one_spin_at_the_k_point_eV": 0.21, "energies_of_other_net_spins_above_it_unrelaxed_with_64_sites_and_one_k_point_eV": {"3 μB": 1.26}}, "top_of_the_host's_phonon_bands_in_r²SCAN": "519 cm⁻¹, from the force constants of a perfect cell of 216 sites.", "local_modes": [{"r²SCAN_wavenumber_cm⁻¹": 643, "degeneracy": 2, "split_in_this_cell_into_cm⁻¹": [650, 637], "lies": "24% above the host's phonon bands", "shares_of_its_kinetic_energy": {"B#2": 0.79, "Si#3": 0.07, "Si#4": 0.06, "Si#5": 0.06}, "isotopes_in_r²SCAN": [{"change": "¹⁰B in place of ¹¹B at B#2", "wavenumber_cm⁻¹": 668, "shift_cm⁻¹": 25.0}], "by_method_with_64_sites_and_one_k_point_cm⁻¹": {"r²SCAN": 627, "HSE06": 643, "PBEsol": 641, "RPBE": 640}, "methods'_range_as_%_of_their_mean": 2.5}], "light_atoms_in_r²SCAN": [{"atom": "B#2", "neighbours_Å": {"Si#3": 2.042, "Si#4": 2.046, "Si#5": 2.047, "Al#1": 2.237}, "principal_axes": [{"axis": "-0.44 -0.79 0.43", "force_constant_eV/Å²": 14.2, "own_wavenumber_cm⁻¹": 593, "quartiles_cm⁻¹": [650, 650, 650]}, {"axis": "0.70 -0.01 0.71", "force_constant_eV/Å²": 13.6, "own_wavenumber_cm⁻¹": 580, "quartiles_cm⁻¹": [640, 640, 640]}, {"axis": "-0.56 0.61 0.56", "force_constant_eV/Å²": 8.06, "own_wavenumber_cm⁻¹": 446, "quartiles_cm⁻¹": [410, 480, 500]}]}, {"atom": "Al#1", "neighbours_Å": {"B#2": 2.237, "Si#6": 2.455, "Si#8": 2.46, "Si#7": 2.46}, "principal_axes": [{"axis": "-0.47 -0.75 0.47", "force_constant_eV/Å²": 9.67, "own_wavenumber_cm⁻¹": 312, "quartiles_cm⁻¹": [170, 300, 410]}, {"axis": "0.70 0.01 0.72", "force_constant_eV/Å²": 8.98, "own_wavenumber_cm⁻¹": 301, "quartiles_cm⁻¹": [170, 300, 380]}, {"axis": "0.54 -0.66 -0.52", "force_constant_eV/Å²": 8.13, "own_wavenumber_cm⁻¹": 286, "quartiles_cm⁻¹": [180, 230, 350]}]}], "bonds_by_method_with_64_sites_and_one_k_point_Å": {"mean from B#2 to Si#3, Si#4 and Si#5": {"r²SCAN": 2.053, "HSE06": 2.053, "PBEsol": 2.04, "RPBE": 2.046}, "Al#1–B#2": {"r²SCAN": 2.246, "HSE06": 2.282, "PBEsol": 2.204, "RPBE": 2.216}}, "host_crystal": {"primitive_cell_Å": ["0.0000 2.7221 -2.7221", "-2.7221 -2.7221 0.0000", "0.0000 2.7221 2.7221"], "supercell_matrices": {"216 sites": [[-3, -6, -3], [-3, 0, 3], [-3, 0, -3]], "64 sites": [[-2, -4, -2], [-2, 0, 2], [-2, 0, -2]]}}, "run_times": ["r²SCAN relaxation, force constants and local modes, in VASP, in the main cell (216 atoms): 14,733 s on 32 vCPUs (AMD EPYC).", "r²SCAN relaxation and displacements, in VASP, in the small cell (64 atoms): 453 s on 16 vCPUs (AMD EPYC).", "HSE06 relaxation and displacements, in VASP, in the small cell (64 atoms): 425 s on 32 vCPUs (Intel Xeon).", "PBEsol relaxation and displacements, in VASP, in the small cell (64 atoms): 245 s on 16 vCPUs (AMD EPYC).", "RPBE relaxation and displacements, in VASP, in the small cell (64 atoms): 103 s on 16 vCPUs (AMD EPYC).", "r²SCAN single point at another spin, in VASP, in the small cell (64 atoms): 51 s on 16 vCPUs (AMD EPYC)."]}